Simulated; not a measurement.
{"title": "Ordered monolayers of R–COOH (R = 11-aminoundecyl) on bare α-Al₂O₃(0001)", "method": "Plane-wave PAW DFT in VASP 6.6.1, at 0 K with no vibrations. rev-vdW-DF2 relaxed the structures, and r²SCAN+rVV10, optB88-vdW and BEEF-vdW are single points on those. The three vdW-DFs use VASP's recommended PAW datasets at 500 eV, and r²SCAN+rVV10 harder ones at 600 eV. The single points have real-space projectors, a dipole correction and on a metal a finer mesh of k-points than the relaxations. Smearing is Gaussian, of 0.15 eV on a metal and otherwise 0.03, and energies are extrapolated to none. At each density, rigid molecules with extended chains were packed from random starts, the learned potential PET-MAD-S with D3 relaxed and varied the best of those, and DFT relaxed the lowest few. The free molecule is the lowest of up to four conformers, with its chain extended. A second search on the potential began from the lowest arrangements of the heads and their protons that it had found with ethyl tails.", "known_errors": "This kind of calculation missed our marks against measured monolayers, each of which was compared at its measured density, or else at the one with the lowest energy per molecule. For 33 layers the change of work function was off by 0.5 to 0.6 eV (69 to 87%, by the functional), mostly too negative, which is about as poor as guessing one value. Only 8 of those were measured from a clean face, and there rev-vdW-DF2 was off by 0.4 eV (56%). The tilts of 22 were off by 23° (109%), mostly too large. The thicknesses of 13 were off by 18%, and the densities of 18 by 19%, both mostly too small. The energies are unchecked. A second, harder search of 55 random layers found a packing over 0.1 eV lower for 3 of them, by up to 0.3 eV (16%). It moved their changes of work function, which depend strongly on the packing, by about 0.14 eV (12%) on average, and by up to 1.6 eV. Finer k-points moved 16 layers' energies by at most 0.02 eV (0.3% on average). The layer is a perfect crystal with at most three molecules in its cell, on a flat face. So small a cell can space the heads unevenly, which overstates a layer's crowding. A real layer has disordered chains, domains and pinholes, and may rebuild the face, as thiolates do on Cu, Ag and Au by binding adatoms. The search started from the stated form of the head, with acidic protons free to move, so another form may be lower. No barrier to forming the layer, or to its falling apart, was calculated. The energies leave out the entropy that a gas loses on binding, and any solvent, so they don't by themselves say which density forms. ", "face": {"name": "bare α-Al₂O₃(0001)", "made": "The slab was cut from the bulk crystal, with 4 Al–O₃–Al layers, of which the lowest is held. Its back is bare and relaxed. It keeps the lattice constants of r²SCAN+rVV10, and was relaxed again in each layer's own cell."}, "molecule": {"formula": "C₁₂H₂₅NO₂", "smiles": "OC(=O)CCCCCCCCCCCN", "R": "11-aminoundecyl"}, "equation": "R–COOH → RCOO* + H*", "notation": "* marks what is on the face, and a negative energy is downhill from the clean face and the gas. The H* is on one of the face's anions. A tilt is from the face's normal, and the thickness runs from the clean face's highest atom to each molecule's highest, both other than H, and is averaged over the cell's molecules. The change of work function is that of the vacuum level over the face, against that under the slab. It leaves out band bending.", "layers": [{"molecules_per_nm²": 5.11, "area_per_molecule_Å²": 19.6, "molecules_in_the_cell": 1, "k_points": "4×4", "energy_of_the_equation_per_molecule_eV": {"rev-vdW-DF2": -3.07, "r²SCAN+rVV10": -3.22, "optB88-vdW": -3.62, "BEEF-vdW": -2.56}, "energy_per_area_in_rev-vdW-DF2_eV_per_nm²": -15.7, "change_of_work_function_eV": {"rev-vdW-DF2": -0.54, "r²SCAN+rVV10": -0.48, "optB88-vdW": -0.53, "BEEF-vdW": -0.41}, "tilt_of_each_tail_degrees": [31], "thickness_Å": 15.9, "gauche_bonds_within_the_cell's_tails": 0, "each_molecule's_bonds_to_the_face_Å": ["O–Al 1.79"], "packings_relaxed_with_the_potential": 223, "DFT's_other_packings_above_it_eV_per_molecule": [0.02, 0.07]}, {"molecules_per_nm²": 3.41, "area_per_molecule_Å²": 29.3, "molecules_in_the_cell": 2, "k_points": "3×3", "energy_of_the_equation_per_molecule_eV": {"rev-vdW-DF2": -3.24, "r²SCAN+rVV10": -3.35, "optB88-vdW": -3.77, "BEEF-vdW": -2.97}, "energy_per_area_in_rev-vdW-DF2_eV_per_nm²": -11.0, "change_of_work_function_eV": {"rev-vdW-DF2": -1.4, "r²SCAN+rVV10": -1.38, "optB88-vdW": -1.4, "BEEF-vdW": -1.31}, "tilt_of_each_tail_degrees": [54, 52], "thickness_Å": 11.8, "gauche_bonds_within_the_cell's_tails": 0, "each_molecule's_bonds_to_the_face_Å": ["O–Al 1.81", "O–Al 1.86, O–Al 1.86"], "packings_relaxed_with_the_potential": 476, "DFT's_other_packings_above_it_eV_per_molecule": [0.06, 0.07, 0.19]}, {"molecules_per_nm²": 2.56, "area_per_molecule_Å²": 39.1, "molecules_in_the_cell": 1, "k_points": "2×4", "energy_of_the_equation_per_molecule_eV": {"rev-vdW-DF2": -3.06, "r²SCAN+rVV10": -3.13, "optB88-vdW": -3.51, "BEEF-vdW": -2.88}, "energy_per_area_in_rev-vdW-DF2_eV_per_nm²": -7.8, "change_of_work_function_eV": {"rev-vdW-DF2": -0.88, "r²SCAN+rVV10": -0.85, "optB88-vdW": -0.87, "BEEF-vdW": -0.8}, "tilt_of_each_tail_degrees": [61], "thickness_Å": 10.3, "gauche_bonds_within_the_cell's_tails": 0, "each_molecule's_bonds_to_the_face_Å": ["O–Al 1.82"], "packings_relaxed_with_the_potential": 240, "DFT's_other_packings_above_it_eV_per_molecule": [0.08, 0.29]}], "between_the_densities": {"molecules_per_nm²_with_the_lowest_energy_per_molecule": {"rev-vdW-DF2": 3.41, "r²SCAN+rVV10": 3.41, "optB88-vdW": 3.41, "BEEF-vdW": 3.41}, "one_density_is_within_0.05_eV_of_the_lowest_in_every_method": true, "energy_of_each_added_molecule_eV": {"from 2.56 to 3.41 per nm²": {"rev-vdW-DF2": -3.8, "r²SCAN+rVV10": -4.0, "optB88-vdW": -4.5, "BEEF-vdW": -3.2}, "from 3.41 to 5.11 per nm²": {"rev-vdW-DF2": -2.7, "r²SCAN+rVV10": -3.0, "optB88-vdW": -3.3, "BEEF-vdW": -1.7}}, "note": "An added molecule's energy is a small difference between two layers, which magnifies their errors several times."}, "structure_of_one_layer": {"molecules_per_nm²": 5.11, "cell_Å": [[4.491, -1.556, 0.0], [-0.898, 4.668, 0.0], [0.0, 0.0, 42.0]], "atoms_Å": ["Al 0.00 0.00 1.00 held", "O 2.92 -0.97 1.14 held", "O 3.87 1.45 1.14 held", "O 1.30 1.07 1.14 held", "Al 0.90 2.59 2.00 held", "Al 2.70 0.52 2.30", "O 0.62 4.05 3.31", "O -0.21 1.62 3.29", "O 2.30 2.11 3.30", "Al -0.00 0.00 4.18", "Al 0.90 2.59 4.64", "O -0.62 3.19 5.49", "O 1.09 0.96 5.52", "O 2.23 3.60 5.51", "Al 2.67 0.51 6.45", "Al 0.04 -0.07 6.78", "O 2.49 1.96 7.64", "O 1.58 -0.49 7.60", "O 4.15 -0.06 7.83", "Al 1.02 2.61 8.28", "O 2.09 4.69 10.13", "C 1.32 3.85 10.64", "O 0.99 2.73 10.07", "C 0.67 4.12 11.98", "C 1.36 5.21 12.80", "C 0.71 5.44 14.16", "C 1.43 6.51 14.98", "C 0.81 6.75 16.35", "C 1.54 7.82 17.17", "C 0.94 8.06 18.55", "C 1.68 9.11 19.36", "C 1.09 9.35 20.75", "C 1.88 10.37 21.57", "C 1.31 10.61 22.96", "N 2.19 11.49 23.74", "H 0.61 3.16 12.53", "H -0.37 4.40 11.76", "H 2.42 4.93 12.94", "H 1.37 6.14 12.20", "H -0.35 5.73 14.02", "H 0.69 4.50 14.73", "H 2.49 6.22 15.10", "H 1.44 7.46 14.41", "H -0.25 7.05 16.23", "H 0.79 5.81 16.92", "H 1.55 8.77 16.60", "H 2.60 7.52 17.28", "H -0.12 8.36 18.44", "H 0.92 7.11 19.11", "H 2.74 8.81 19.46", "H 1.70 10.07 18.80", "H 0.04 9.69 20.65", "H 1.05 8.39 21.30", "H 1.93 11.33 21.02", "H 2.93 10.03 21.67", "H 0.27 11.00 22.87", "H 1.23 9.64 23.50", "H 2.26 12.41 23.28", "H 1.79 11.66 24.66", "H 3.60 -0.12 8.71"]}, "run_times": ["rev-vdW-DF2 relaxation of a molecule in VASP, with the learned potential PET-MAD-S choosing the steps, 4 runs (40 atoms): 413 to 710 s each on 32 vCPUs (AMD EPYC).", "single points of a molecule in VASP, in rev-vdW-DF2, optB88-vdW, BEEF-vdW (40 atoms): 403 s on 32 vCPUs (AMD EPYC).", "single points of a molecule in VASP, in r²SCAN+rVV10 (40 atoms): 437 s on 32 vCPUs (AMD EPYC).", "search over packings with the learned potential PET-MAD-S and D3, 12 runs (31 to 80 atoms): 130 to 486 s each on 16 vCPUs (AMD EPYC, Intel Xeon).", "rev-vdW-DF2 relaxation in VASP, with the learned potential PET-MAD-S choosing the steps, 13 runs (60 to 140 atoms): 475 to 1,179 s each on 32 vCPUs (AMD EPYC, Intel Xeon).", "rev-vdW-DF2 relaxation in VASP, with the learned potential PET-MAD-S choosing the steps, 4 runs (20 to 40 atoms): 364 to 859 s each on 16 vCPUs (AMD EPYC).", "single points in VASP, in rev-vdW-DF2, optB88-vdW, BEEF-vdW, 4 runs (60 to 140 atoms): 392 to 1,026 s each on 32 vCPUs (AMD EPYC, Intel Xeon).", "single points in VASP, in r²SCAN+rVV10, 6 runs (20 to 140 atoms): 375 to 1,119 s each on 32 vCPUs (AMD EPYC, Intel Xeon).", "single points in VASP, in rev-vdW-DF2, with spin, 3 runs (60 to 140 atoms): 518 to 815 s each on 32 vCPUs (AMD EPYC).", "single points in VASP, in rev-vdW-DF2, optB88-vdW, BEEF-vdW, 2 runs (20 to 40 atoms): 427 to 728 s each on 16 vCPUs (AMD EPYC).", "search over packings with the learned potential PET-MAD-S and D3, 6 runs (82 to 140 atoms): 853 to 1,364 s each on 32 vCPUs (AMD EPYC)."]}